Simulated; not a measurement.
{"material": "P4₂/mnm MgF₂(110) on I-4 ZnIn₂Te₄(100)", "family": "junctions of semiconductors and insulators", "design": {"substrate": "ZnIn2Te4", "film": "MgF2", "fit": 1}, "method": "One abrupt interface between two stoichiometric slabs in vacuum, at 0 K, with the film strained to the substrate. Indices are on the axes of each space group's standard setting. Each crystal was relaxed beforehand in r²SCAN+rVV10 in VASP. The learned potential PET-MAD ranked its faces and endings, and with D3 chose the arrangement, and but for magnetic metals and some other magnets set the film's thinning and inner displacements and each slab's far face, which DFT holds as they are. r²SCAN+rVV10 in our DFT code (PAW, 480 eV, dipole correction) relaxed up to 6 Å on each side of the interface, and the same atoms of each slab alone, for up to three pairs of endings. The values are those of the pair with the highest work of separation less the cost of its two cuts, which is the potential's less what the bare slabs gain in DFT. Band edges are those of the unstrained bulk crystals in HSE06, plus any spin–orbit shift from r²SCAN in VASP, lined up by the atoms' potentials in each slab's middle, and followed to the interface along any field there.", "check_against_measurements": {"summary": "The valence offsets were compared with published measurements on 103 pairs, whatever face was measured, and the conduction offsets on 40, many of them derived from measured gaps. They were 0.91 and 0.93 eV off (root mean square). Half of the valence offsets were within 0.38 eV, but 19 missed by over 1 eV, and the worst by 3.9 eV. Sorted afterwards, those with a face that is said to be made neutral by a partly filled plane, or with a warning of a field, did no better than predicting no change, and those with a gap of over 6 eV were about 1.2 eV off. The work and the dipole are unchecked. About a fifth of the library was added after this comparison: most of its magnets, ordered alloys and semimetals, every crystal of over 24 atoms, and those with Pr, Nd or a noble gas.", "properties": {"valence offset": {"bar": "missed, with a mean error in a change of 0.92 eV, against a bar of 0.35 and 1.76 for predicting no change", "least_change_taken_as_resolved": "0.95 eV"}, "conduction offset": {"bar": "missed, with a mean error in a change of 0.70 eV, against a bar of 0.35 and 1.42 for predicting no change", "least_change_taken_as_resolved": "0.95 eV"}}}, "known_limit": "Our DFT code often warns that a k-mesh, which is shifted off Γ, lacks the crystal's symmetry. For 107 bulk crystals with that warning, the HSE06 gaps were within 0.1 eV of VASP's. Its effect on the slabs is untested.", "warnings": ["Nothing tests how far the two crystals would react in time, or whether this interface could be grown. Other faces, endings or oxygen contents can give very different values."], "caution": "Some of these results are doubtful; see the notes after them.", "substrate": {"formula": "ZnIn2Te4", "space_group": "I-4", "lattice_lengths_A": [6.153, 6.153, 12.383], "face": "(100)", "cells_in_the_ending": 1, "outer_planes_before_relaxing": "Te₂, ZnIn₂ at 1.8 Å (the cut goes through a plane of Te₃, and leaves it partly filled, with Te₂)", "on_the_relaxed_bare_face": "each element's outermost atom lies at a depth of 0.0 Å for Te, 1.5 Å for In and 2.2 Å for Zn", "hse06_gap_eV": 1.45, "r2scan_rvv10_gap_without_spin_orbit_coupling_eV": 1.36, "spin_orbit_coupling_included": true, "bare_ionisation_energy_eV": 5.77, "bare_electron_affinity_eV": 4.32}, "film": {"formula": "MgF2", "space_group": "P4_2/mnm", "lattice_lengths_A": [4.586, 4.586, 3.027], "face": "(110)", "cells_in_the_ending": 1, "outer_planes_before_relaxing": "F, Mg₂F₂ at 1.3 Å, F at 2.6 Å", "on_the_relaxed_bare_face": "each element's outermost atom lies at a depth of 0.0 Å for F and 1.1 Å for Mg", "note": "The lattice lengths are the unstrained crystal's, and the bare levels the strained film's.", "hse06_gap_eV": 9.63, "r2scan_rvv10_gap_without_spin_orbit_coupling_eV": 8.14, "spin_orbit_coupling_included": false, "bare_ionisation_energy_eV": 11.31, "bare_electron_affinity_eV": 1.68}, "fit": "4 cells of MgF₂(110) on 1 of ZnIn₂Te₄(100), with [001] along [010], in 76.2 Å² and 200 atoms; the film is strained by +1.7% and −4.5% in the plane and −0.1% along its normal", "values": {"valence_offset_eV": -5.47, "conduction_offset_eV": 2.72, "work_of_separation_J_per_m2": 0.13, "shortest_distance_across_A": 2.94, "interface_dipole_eV": 0.08, "alignment": "straddling (type I), with the lower conduction edge in ZnIn₂Te₄ and the higher valence edge in ZnIn₂Te₄"}, "standard_errors": {}, "definitions": {"valence_offset_eV": "The film's valence edge less the substrate's.", "conduction_offset_eV": "The film's conduction edge less the substrate's.", "work_of_separation_J_per_m2": "The energy to part the interface into two relaxed slabs, with the film still strained.", "shortest_distance_across_A": "The shortest distance between an atom of the substrate and one of the film.", "interface_dipole_eV": "How far joining raises the film's levels against the substrate's, from where a common vacuum level puts them."}, "search": ["the learned potential PET-MAD, with D3's dispersion, relaxed 32 placings, and has a work of separation of 0.12 J/m² for this one", "ZnIn₂Te₄ ends, before relaxing and in one cell of its face, in Te₂, ZnIn₂ at 1.8 Å (the cut goes through a plane of Te₃, and leaves it partly filled, with Te₂)", "MgF₂ ends, before relaxing and in one cell of its face, in F, Mg₂F₂ at 1.3 Å, F at 2.6 Å"], "other_endings": [], "bonding": "shortest distance across 2.94 Å (F–Te, the film's atom first); contacts within 1.17 times their covalent radii and 0.7 Å of both atoms' shortest: none", "structure": {"cell_A": [[6.153, 0.0, 0.0], [0.0, 12.383, 0.0], [0.0, 0.0, 60.48]], "symbols": "Te Te Zn In In Te Te Te Te Zn In In Te Te Te Te Zn In In Te Te Te Te Zn In In Te Te Te Te Zn In In Te Te Te Te Zn In In Te Te Te Te Zn In In Te Te Te Te Zn In In Te Te F Mg Mg F F F F Mg Mg F F F F Mg Mg F F F F Mg Mg F F F F Mg Mg F F F F Mg Mg F F F F Mg Mg F F F F Mg Mg F F F F Mg Mg F F F F Mg Mg F F F F Mg Mg F F F F Mg Mg F F F F Mg Mg F F F F Mg Mg F F F F Mg Mg F F F F Mg Mg F F F F Mg Mg F F F F Mg Mg F F F F Mg Mg F F F F Mg Mg F F F F Mg Mg F F F F Mg Mg F F F F Mg Mg F F F F Mg Mg F F F", "substrate_atoms": 56, "positions_from_the_learned_potential_A": [[4.68, 10.9, 6.98], [1.63, 7.57, 7.05], [2.68, 6.66, 9.14], [3.5, 11.87, 9.2], [0.04, 9.18, 8.55], [1.45, 4.57, 10.13], [4.84, 1.67, 10.26], [4.49, 7.92, 10.49], [1.48, 10.67, 10.59], [0.0, 0.03, 11.93], [6.14, 6.19, 11.92], [3.06, 3.11, 11.92], [4.52, 10.75, 13.23], [1.77, 7.83, 13.36], [1.31, 1.64, 13.55], [4.71, 4.55, 13.68], [3.08, 6.19, 14.99], [3.08, 12.38, 14.99], [6.15, 9.29, 14.99], [1.45, 4.55, 16.3], [4.84, 1.64, 16.44], [4.39, 7.83, 16.62], [1.63, 10.75, 16.76], [6.15, 12.38, 18.07], [6.15, 6.19, 18.07], [3.08, 3.1, 18.07], [4.52, 10.75, 19.38], [1.77, 7.83, 19.52], [1.31, 1.64, 19.7], [4.71, 4.55, 19.84], [3.08, 6.19, 21.15], [3.08, 12.38, 21.15], [6.15, 9.29, 21.15], [1.45, 4.55, 22.46], [4.84, 1.64, 22.59], [4.39, 7.83, 22.77], [1.63, 10.75, 22.91], [6.15, 12.38, 24.22], [6.15, 6.19, 24.22], [3.08, 3.1, 24.22], [4.52, 10.75, 25.53], [1.77, 7.83, 25.67], [1.31, 1.64, 25.85], [4.71, 4.55, 25.99], [3.07, 6.22, 27.3], [3.09, 12.38, 27.3], [0.02, 9.31, 27.29], [1.6, 4.45, 28.62], [4.72, 1.72, 28.78], [4.39, 7.88, 28.93], [1.63, 10.75, 29.08], [0.37, 0.44, 30.1], [5.72, 5.67, 29.96], [3.01, 3.01, 30.73], [1.47, 1.3, 32.19], [4.58, 4.73, 32.2], [0.63, 0.64, 53.5], [0.63, 9.92, 52.06], [2.17, 0.63, 52.36], [2.17, 11.09, 52.3], [2.17, 8.75, 52.27], [0.63, 0.62, 50.94], [0.63, 9.93, 50.16], [0.63, 0.63, 48.96], [2.17, 9.92, 48.86], [2.16, 8.04, 48.93], [2.16, 11.8, 48.91], [0.63, 9.92, 47.63], [0.63, 0.64, 46.94], [0.63, 9.92, 45.67], [2.17, 0.63, 45.67], [2.17, 11.13, 45.67], [2.17, 8.71, 45.66], [0.63, 0.63, 44.39], [0.63, 9.92, 43.7], [0.63, 0.63, 42.43], [2.17, 9.92, 42.43], [2.17, 8.04, 42.43], [2.17, 11.8, 42.42], [0.63, 9.92, 41.15], [0.63, 0.64, 40.46], [0.63, 9.92, 39.13], [2.16, 0.61, 39.22], [2.17, 11.12, 39.24], [2.16, 8.69, 39.09], [0.63, 0.53, 37.92], [0.62, 10.1, 37.15], [0.63, 0.61, 36.01], [2.16, 9.92, 35.75], [2.14, 8.02, 36.1], [2.18, 11.87, 35.58], [0.63, 9.72, 34.62], [0.63, 6.83, 53.5], [0.63, 3.73, 52.06], [2.17, 6.82, 52.36], [2.17, 4.9, 52.3], [2.17, 2.55, 52.27], [0.63, 6.81, 50.94], [0.63, 3.74, 50.16], [0.63, 6.82, 48.96], [2.17, 3.73, 48.86], [2.16, 1.85, 48.93], [2.16, 5.61, 48.91], [0.63, 3.73, 47.63], [0.63, 6.83, 46.94], [0.63, 3.73, 45.67], [2.17, 6.82, 45.67], [2.17, 4.94, 45.67], [2.17, 2.52, 45.66], [0.63, 6.82, 44.39], [0.63, 3.73, 43.7], [0.63, 6.82, 42.43], [2.17, 3.73, 42.43], [2.17, 1.85, 42.43], [2.17, 5.61, 42.42], [0.63, 3.73, 41.15], [0.63, 6.83, 40.46], [0.63, 3.73, 39.15], [2.17, 6.81, 39.23], [2.17, 4.93, 39.25], [2.16, 2.5, 39.1], [0.63, 6.7, 37.95], [0.63, 3.89, 37.18], [0.63, 6.8, 36.05], [2.16, 3.74, 35.8], [2.15, 1.82, 36.06], [2.19, 5.69, 35.59], [0.63, 3.61, 34.66], [3.71, 0.64, 53.5], [3.71, 9.92, 52.06], [5.24, 0.63, 52.36], [5.24, 11.09, 52.3], [5.24, 8.75, 52.27], [3.7, 0.62, 50.94], [3.7, 9.93, 50.16], [3.7, 0.63, 48.96], [5.24, 9.92, 48.86], [5.24, 8.04, 48.93], [5.24, 11.8, 48.91], [3.7, 9.92, 47.63], [3.7, 0.64, 46.94], [3.7, 9.92, 45.67], [5.24, 0.63, 45.67], [5.24, 11.13, 45.67], [5.24, 8.71, 45.66], [3.7, 0.63, 44.39], [3.7, 9.92, 43.7], [3.7, 0.63, 42.43], [5.24, 9.92, 42.43], [5.24, 8.04, 42.43], [5.24, 11.8, 42.42], [3.7, 9.92, 41.15], [3.7, 0.64, 40.46], [3.7, 9.92, 39.13], [5.24, 0.61, 39.22], [5.24, 11.12, 39.24], [5.24, 8.69, 39.09], [3.7, 0.53, 37.93], [3.71, 10.08, 37.15], [3.7, 0.64, 36.02], [5.24, 9.92, 35.74], [5.27, 8.02, 36.09], [5.23, 11.87, 35.55], [3.7, 9.64, 34.63], [3.71, 6.83, 53.5], [3.71, 3.73, 52.06], [5.24, 6.82, 52.36], [5.24, 4.9, 52.3], [5.24, 2.55, 52.27], [3.7, 6.81, 50.94], [3.7, 3.74, 50.16], [3.7, 6.82, 48.96], [5.24, 3.73, 48.86], [5.24, 1.85, 48.93], [5.24, 5.61, 48.91], [3.7, 3.73, 47.63], [3.7, 6.83, 46.94], [3.7, 3.73, 45.67], [5.24, 6.82, 45.67], [5.24, 4.94, 45.67], [5.24, 2.52, 45.66], [3.7, 6.82, 44.39], [3.7, 3.73, 43.7], [3.7, 6.82, 42.43], [5.24, 3.73, 42.43], [5.24, 1.85, 42.43], [5.24, 5.61, 42.42], [3.7, 3.73, 41.15], [3.7, 6.83, 40.46], [3.7, 3.72, 39.15], [5.24, 6.8, 39.23], [5.24, 4.93, 39.25], [5.24, 2.5, 39.1], [3.7, 6.71, 37.94], [3.7, 3.87, 37.17], [3.7, 6.87, 36.04], [5.24, 3.74, 35.8], [5.26, 1.82, 36.05], [5.22, 5.69, 35.61], [3.7, 3.49, 34.66]], "relaxed_positions_A": [[4.68, 10.9, 6.98], [1.63, 7.57, 7.05], [2.68, 6.66, 9.14], [3.5, 11.87, 9.2], [0.04, 9.18, 8.55], [1.45, 4.57, 10.13], [4.84, 1.67, 10.26], [4.49, 7.92, 10.49], [1.48, 10.67, 10.59], [0.0, 0.03, 11.93], [6.14, 6.19, 11.92], [3.06, 3.11, 11.92], [4.52, 10.75, 13.23], [1.77, 7.83, 13.36], [1.31, 1.64, 13.55], [4.71, 4.55, 13.68], [3.08, 6.19, 14.99], [3.08, 12.38, 14.99], [6.15, 9.29, 14.99], [1.45, 4.55, 16.3], [4.84, 1.64, 16.44], [4.39, 7.83, 16.62], [1.63, 10.75, 16.76], [6.15, 12.38, 18.07], [6.15, 6.19, 18.07], [3.08, 3.1, 18.07], [4.52, 10.75, 19.38], [1.77, 7.83, 19.52], [1.31, 1.64, 19.7], [4.71, 4.55, 19.84], [3.08, 6.19, 21.15], [3.08, 12.38, 21.15], [6.15, 9.29, 21.15], [1.45, 4.55, 22.46], [4.84, 1.64, 22.59], [4.39, 7.83, 22.77], [1.63, 10.75, 22.91], [6.15, 12.38, 24.22], [6.15, 6.19, 24.22], [3.08, 3.1, 24.22], [4.52, 10.75, 25.53], [1.77, 7.83, 25.67], [1.31, 1.64, 25.85], [4.71, 4.55, 25.99], [3.08, 6.23, 27.3], [3.1, 12.39, 27.31], [0.02, 9.32, 27.29], [1.64, 4.45, 28.64], [4.71, 1.73, 28.82], [4.4, 7.88, 28.94], [1.62, 10.75, 29.1], [0.36, 0.43, 30.13], [5.75, 5.68, 29.95], [3.01, 3.02, 30.79], [1.48, 1.28, 32.23], [4.61, 4.77, 32.2], [0.63, 0.64, 53.49], [0.63, 9.92, 52.05], [2.17, 0.63, 52.35], [2.16, 11.09, 52.3], [2.16, 8.74, 52.26], [0.62, 0.62, 50.93], [0.63, 9.93, 50.15], [0.62, 0.63, 48.96], [2.16, 9.92, 48.86], [2.16, 8.04, 48.92], [2.16, 11.8, 48.91], [0.63, 9.91, 47.62], [0.63, 0.63, 46.94], [0.63, 9.92, 45.66], [2.16, 0.63, 45.66], [2.16, 11.13, 45.66], [2.16, 8.7, 45.65], [0.63, 0.63, 44.38], [0.63, 9.92, 43.7], [0.63, 0.63, 42.42], [2.16, 9.92, 42.42], [2.16, 8.04, 42.42], [2.16, 11.8, 42.42], [0.63, 9.91, 41.14], [0.63, 0.63, 40.46], [0.62, 9.92, 39.11], [2.16, 0.61, 39.2], [2.17, 11.11, 39.22], [2.16, 8.69, 39.09], [0.62, 0.52, 37.91], [0.62, 10.08, 37.13], [0.63, 0.59, 35.99], [2.16, 9.92, 35.71], [2.13, 8.01, 36.03], [2.19, 11.86, 35.6], [0.63, 9.77, 34.58], [0.63, 6.83, 53.49], [0.63, 3.73, 52.05], [2.17, 6.82, 52.35], [2.16, 4.9, 52.3], [2.16, 2.55, 52.26], [0.62, 6.81, 50.93], [0.63, 3.74, 50.15], [0.62, 6.82, 48.96], [2.16, 3.73, 48.86], [2.16, 1.85, 48.92], [2.16, 5.61, 48.91], [0.63, 3.72, 47.62], [0.63, 6.82, 46.94], [0.63, 3.73, 45.66], [2.16, 6.82, 45.66], [2.16, 4.94, 45.66], [2.16, 2.51, 45.65], [0.63, 6.82, 44.38], [0.63, 3.73, 43.7], [0.63, 6.82, 42.42], [2.16, 3.73, 42.42], [2.16, 1.84, 42.42], [2.16, 5.61, 42.42], [0.63, 3.72, 41.14], [0.63, 6.82, 40.46], [0.62, 3.73, 39.14], [2.16, 6.8, 39.22], [2.17, 4.92, 39.24], [2.16, 2.5, 39.1], [0.63, 6.71, 37.93], [0.62, 3.9, 37.17], [0.63, 6.78, 36.03], [2.15, 3.73, 35.78], [2.14, 1.82, 36.06], [2.2, 5.67, 35.61], [0.62, 3.64, 34.65], [3.7, 0.64, 53.49], [3.7, 9.92, 52.05], [5.24, 0.63, 52.35], [5.24, 11.09, 52.3], [5.24, 8.74, 52.26], [3.7, 0.62, 50.93], [3.7, 9.93, 50.15], [3.7, 0.63, 48.96], [5.24, 9.92, 48.86], [5.24, 8.04, 48.92], [5.24, 11.8, 48.91], [3.7, 9.91, 47.62], [3.7, 0.63, 46.94], [3.7, 9.92, 45.66], [5.24, 0.63, 45.66], [5.24, 11.13, 45.66], [5.24, 8.7, 45.65], [3.7, 0.63, 44.38], [3.7, 9.92, 43.7], [3.7, 0.63, 42.42], [5.24, 9.92, 42.42], [5.24, 8.04, 42.42], [5.24, 11.8, 42.42], [3.7, 9.91, 41.14], [3.7, 0.63, 40.46], [3.7, 9.92, 39.11], [5.24, 0.61, 39.21], [5.24, 11.11, 39.23], [5.24, 8.69, 39.09], [3.7, 0.54, 37.91], [3.71, 10.05, 37.13], [3.7, 0.66, 36.0], [5.24, 9.92, 35.71], [5.27, 8.01, 36.03], [5.22, 11.86, 35.57], [3.7, 9.65, 34.6], [3.7, 6.83, 53.49], [3.7, 3.73, 52.05], [5.24, 6.82, 52.35], [5.24, 4.9, 52.3], [5.24, 2.55, 52.26], [3.7, 6.81, 50.93], [3.7, 3.74, 50.15], [3.7, 6.82, 48.96], [5.24, 3.73, 48.86], [5.24, 1.85, 48.92], [5.24, 5.61, 48.91], [3.7, 3.72, 47.62], [3.7, 6.82, 46.94], [3.7, 3.73, 45.66], [5.24, 6.82, 45.66], [5.24, 4.94, 45.66], [5.24, 2.51, 45.65], [3.7, 6.82, 44.38], [3.7, 3.73, 43.7], [3.7, 6.82, 42.42], [5.24, 3.73, 42.42], [5.24, 1.84, 42.42], [5.24, 5.61, 42.42], [3.7, 3.72, 41.14], [3.7, 6.82, 40.46], [3.7, 3.72, 39.14], [5.24, 6.8, 39.22], [5.23, 4.92, 39.24], [5.24, 2.5, 39.1], [3.7, 6.73, 37.92], [3.7, 3.86, 37.16], [3.7, 6.87, 36.01], [5.24, 3.72, 35.78], [5.27, 1.81, 36.04], [5.21, 5.67, 35.63], [3.69, 3.46, 34.65]], "largest_force_eV_per_A": 0.053}, "notes_on_the_results": {"warnings": ["ZnIn₂Te₄'s bare levels, and so the dipole, are those of its partly filled plane, and may be far from a real surface's. So may the line-up, where the crystals hardly bond."]}, "run_times": ["structure search with the learned potential PET-MAD and D3 (200 atoms): 602 s on 16 vCPUs (AMD EPYC).", "r²SCAN+rVV10 potentials and edges of a bulk crystal in our DFT code, 2 runs (6 to 7 atoms): 3 to 10 s each on 16 vCPUs (AMD EPYC).", "HSE06 band edges of a bulk crystal in our DFT code, 2 runs (6 to 7 atoms): 5 to 14 s each on 16 vCPUs (AMD EPYC, Intel Xeon).", "r²SCAN+rVV10 relaxation of a slab in our DFT code, 3 runs (56 to 200 atoms): 99 to 829 s each on 16 vCPUs (AMD EPYC, Intel Xeon).", "r²SCAN+rVV10 single point of a slab in our DFT code, 3 runs (56 to 200 atoms): 67 to 204 s each on 16 vCPUs (AMD EPYC, Intel Xeon)."]}